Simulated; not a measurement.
{"formula": "KBa4As3O", "space_group": "I4/mcm", "property": "relaxed structure and formation energy", "method": {"name": "r²SCAN+rVV10", "program": "dft"}, "notes": ["A learned potential took the relaxation's first steps, and DFT finished it. No distortion of lower symmetry was looked for, except any that an order of spins or orbitals brings, so the crystal may be unstable against one.", "The hull is built from a list of measured and predicted phases of these elements, in the same method. Most of those were relaxed by a learned potential and then loosely by DFT, which in a few left the potential's cell as it was.", "A label such as As1 counts that element's sites, in the structure's order.", "The formation energy is relative to bcc K, bcc Ba, grey As and O₂ molecules.", "Our list of phases has no other structure of this formula, so none was compared.", "The gap in r²SCAN+rVV10 is typically 20 to 30% too narrow, by our tests."], "structure": {"cell": {"a": 8.364, "c": 15.903}, "sites": [["K", "4c", 0, 0, 0], ["Ba", "16l", 0.1665, 0.6665, 0.1508], ["As", "4a", 0, 0, 0.25], ["As", "8h", 0.3935, 0.8935, 0], ["O", "4b", 0, 0.5, 0.25]], "relaxed_in": "r²SCAN+rVV10", "before_relaxation": {"source": "a guess, made by putting other elements into another crystal's structure, and relaxing or resizing it with learned potentials", "space_group": "I4/mcm", "cell": {"a": 8.45, "c": 16.034}, "sites": [["K", "4c", 0, 0, 0], ["Ba", "16l", 0.1639, 0.6639, 0.1504], ["As", "4a", 0, 0, 0.25], ["As", "8h", 0.3943, 0.8943, 0], ["O", "4b", 0, 0.5, 0.25]]}}, "values": {"formation_energy_eV_per_atom": -1.606, "energy_above_hull_meV_per_atom": 0, "cohesive_energy_eV_per_atom": 4.03, "band_gap_eV": 1.46, "gap_is_direct": false, "least_direct_gap_eV": 1.54, "density_g_per_cm3": 4.95, "volume_Å3_per_atom": 30.91, "magnetic_order": "none", "dimensions_of_bonding": 3, "is_polar": false, "nearest_neighbours_Å": {"As–As": 2.52, "Ba–O": 2.52, "Ba–As": 3.35, "K–As": 3.41}, "neighbours": {"K": "6 As (4 at 3.41 and 2 at 3.98 Å) and 8 Ba at 3.93 Å [KAs₆ octahedron, uneven bonds]", "Ba": "1 O at 2.52 Å and 5 As (2 at 3.35, 2 at 3.49 and 1 at 3.60 Å)", "As1": "8 Ba at 3.49 Å and 2 K at 3.98 Å", "As2": "1 As at 2.52 Å, 6 Ba (4 at 3.35 and 2 at 3.60 Å) and 2 K at 3.41 Å", "O": "4 Ba at 2.52 Å"}, "shortest_distances_of_other_pairs_Å": {"Ba–Ba": 3.72}, "lowest_mixture_of_other_formulas": [{"formula": "Ba3As2O", "space_group": "Pbam", "share_of_atoms": 0.667, "formation_energy_eV_per_atom": -1.846, "structure_is_by_analogy": true}, {"formula": "KBaAs", "space_group": "P6_3/mmc", "share_of_atoms": 0.333, "formation_energy_eV_per_atom": -1.015, "structure_is_by_analogy": true}], "energy_above_that_mixture_meV_per_atom": -37}, "notes_on_the_results": {"notes": ["Through its 5 As and 1 O, Ba shares faces with 2 Ba, edges with 8 Ba, and corners with 10 Ba (Ba–As–Ba 126 to 147°). That count leaves out K.", "The relaxed crystal is itself among the listed phases, one built by analogy with a form of KBa₄Bi₃O.", "No moments survive from a start with parallel spins.", "The band gap is indirect, from the zone-boundary point k = (0.5, 0.5, 0) to a point near k = (0.29, 0.28, 0.01). At their nearest, the two edges' k-points lie 0.23 Å⁻¹ apart. The least direct gap lies at a point near k = (0.3, 0.3, 0). Here k is in the reciprocal axes of the conventional cell."], "on_the_method": {"known_error": "On compounds with a large volume per atom in our tests, it missed measured formation enthalpies by 0.06 eV per atom and volumes by 1.7% on average. Its competing phases and elements may have used any of our builds. Put on one zero, their energies agreed within 0.13 meV per atom in nine of ten, but about one magnetic run in fifty ended in another state."}}, "run_times": {"relaxation_and_ground_state": ["The learned potential PET-MAD, first guess at the structure, which DFT may not use (18 atoms): 11 s on 4 vCPUs (AMD EPYC).", "r²SCAN+rVV10 single point, 2 runs (18 atoms): 21 s (75 k-points) and 23 s (16 k-points, spin-polarised) on 4 vCPUs (Intel Xeon).", "r²SCAN+rVV10 relaxation (18 atoms, 16 k-points, 5 steps): 15 s on 16 vCPUs (Intel Xeon).", "r²SCAN+rVV10 single point with band energies, 4 runs (18 atoms, 16 k-points): from 6 s (bands at 15 k-points) to 20 s (bands at 38 k-points) on 16 vCPUs, summing to 55 s.", "Together these used 22 vCPU-minutes."]}}